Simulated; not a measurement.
{"formula": "Fr2LiTlBr6", "space_group": "Fm-3m", "property": "band gap", "method": {"name": "HSE06, without phonons or spin–orbit coupling, but for the values that name the coupling", "program": "dft", "known_error": "In our tests on 150 semiconductors to which it gave 1 to 4 eV, HSE06 missed the measured gap by 0.3 eV on average, and was up to about 1 eV too narrow in ionic ones."}, "notes": ["The change that spin–orbit coupling makes to the gap is from HSE06 made self-consistent with it.", "In our tests on 16 gaps under 4 eV, HSE06 with the coupling was 0.2 eV narrower than measured on average, and it can be 1 eV narrower in an ionic crystal.", "The remaining notes are on the crystal's structure and ground state.", "Nearly all the compounds of Fr from which the hull is built are copies of like elements' compounds, so a missing competing phase is likelier than usual."], "values": {"band_gap_eV": 1.61, "gap_type": "direct", "valence_top_at": "Γ", "conduction_bottom_at": "Γ", "least_direct_gap_eV": 1.61, "band_gap_with_spin_orbit_eV": 1.5, "least_direct_gap_with_spin_orbit_eV": 1.5}, "structure": {"cell": {"a": 10.98}, "sites": [["Fr", "8c", 0.25, 0.25, 0.25], ["Li", "4a", 0, 0, 0], ["Tl", "4b", 0.5, 0.5, 0.5], ["Br", "24e", 0.249, 0, 0]], "relaxed_in": "r²SCAN+rVV10", "starting_structure": "a guess, made by putting other elements into another crystal's structure, with its cell estimated from like compounds, by learned potentials and a fit to DFT's volumes"}, "ground_state": {"method": "r²SCAN+rVV10", "program": "dft", "energy_above_hull_meV_per_atom": 3, "band_gap_eV": 0.98, "band_gap_with_spin_orbit_eV": 0.9, "magnetic_order": "none"}, "run_times": {"this_property": ["HSE06 single point, 2 runs (10 atoms): 9 s (16 k-points) and 19 s (4×4×4 k-mesh) on 16 vCPUs (Intel Xeon).", "HSE06+SOC single point (10 atoms, 16 k-points): 77 s on 32 vCPUs (AMD EPYC).", "Together these used 49 vCPU-minutes."]}}